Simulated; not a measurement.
{"material": "Pm-3m NdHg(100) on Pmc2₁ ScAlN₂(010) [wurtzite (10-10)]", "family": "metals on semiconductors and insulators", "design": {"substrate": "ScAlN2", "film": "NdHg", "fit": 1}, "method": "One abrupt interface between two stoichiometric slabs in vacuum, at 0 K, with the film strained to the substrate. Indices are on the axes of each space group's standard setting. Each crystal was relaxed beforehand in r²SCAN+rVV10 in VASP. The learned potential PET-MAD ranked its faces and endings, and with D3 chose the arrangement, and but for magnetic metals and some other magnets set the film's thinning and inner displacements and each slab's far face, which DFT holds as they are. r²SCAN+rVV10 in our DFT code (PAW, 480 eV, dipole correction) relaxed up to 6 Å on each side of the interface, and the same atoms of each slab alone, for up to three pairs of endings. The values are those of the pair with the highest work of separation less the cost of its two cuts, which is the potential's less what the bare slabs gain in DFT. Band edges are those of the unstrained bulk crystals in HSE06, plus any spin–orbit shift from r²SCAN in VASP, lined up by the atoms' potentials in each slab's middle, and followed to the interface along any field there.", "check_against_measurements": {"summary": "The barriers were compared with published measurements on 249 pairs, whatever face was measured and with a pair's two barriers related by its measured gap, and were 0.45 eV off for electrons and 0.53 for holes (root mean square), with the largest misses on wide gaps. Their differences between two substrates under one metal beat predicting none, though for electrons only narrowly without the gaps of over 5 eV, but those between two metals on one substrate didn't: they were 0.44 eV off against 0.38, though 70% of those measured at 0.2 eV or more had the right sign. The works were compared with those of 62 pairs, mostly from liquid drops on ceramics or glass and then raised by 28% (the median by which the solid metals' calculated surface energies exceed their liquids' measured surface tensions), and were 0.76 J/m² too high on average, most of all on nitrides, SiC and diamond, and their differences were worse than predicting none (1.04 against 0.54 J/m²). The dipole is unchecked. Where two metals' barriers were calculated to differ by 0.65 eV or more, the measured difference was typically a third of that, so a ranking of metals is the calculation's, and may not hold in real contacts. The 25 electron barriers that were calculated at 0.6 eV or less, with 1.5 eV or more for holes, were 0.5 eV too low on average. About a fifth of the library was added after this comparison: most of its magnets, ordered alloys and semimetals, every crystal of over 24 atoms, and those with Pr, Nd or a noble gas. Eleven electron barriers with those metals, seven of them Cr's, were then 0.77 eV off, or 0.43 without Cr on BN, which was 2.2 eV too low. Three more were stopped unfinished.", "properties": {"electron barrier": {"bar": "missed, with an error in a change of substrate of 0.63 eV, against a bar of 0.40 and 1.31 for predicting no change", "least_change_taken_as_resolved": "0.65 eV"}, "hole barrier": {"bar": "missed, with an error in a change of substrate of 0.80 eV, against a bar of 0.40 and 1.71 for predicting no change", "least_change_taken_as_resolved": "0.8 eV"}}, "failed": {"a barrier's change between two metals on one substrate": "an error of 0.44 eV, against a bar of 0.40 and 0.38 for predicting no change", "work of separation": "an error in a change of 1.04 J/m², against a bar of 0.45 and 0.54 for predicting no change"}}, "known_limit": "Against measurements of liquid metals on crystals with a gap, this method's works of separation did worse than predicting no change. They are those of ideal, clean faces, and can be many times the measured ones, above all on diamond, SiC and nitrides.", "warnings": ["Under this face, ScAlN₂'s ordered cell has planes with unlike shares of Sc and Al, where a random alloy's are alike. So its bare levels and the values belong to this ordering and ending, and needn't be the alloy's.", "The 4f electrons of Nd are held in the core, as for a trivalent atom, by pslibrary's PAW files with an added f projector that was set by agreement with VASP.", "ScAlN₂ is a small ordered cell, which stands for a crystal whose mixed atoms are usually disordered. Its gap and band edges may differ from a random one's by a few tenths of an eV.", "Nothing tests how far the two crystals would react in time, or whether this interface could be grown. Other faces, endings or oxygen contents can give very different values."], "caution": "Some of these results are doubtful; see the notes after them.", "substrate": {"formula": "ScAlN2", "space_group": "Pmc2_1", "lattice_lengths_A": [3.322, 5.916, 4.934], "face": "(010)", "cells_in_the_ending": 1, "outer_planes_before_relaxing": "ScN, AlN at 1.0 Å, AlN at 2.8 Å", "on_the_relaxed_bare_face": "each element's outermost atom lies at a depth of 0.0 Å for Sc, 0.0 Å for N and 0.9 Å for Al", "hse06_gap_eV": 4.21, "r2scan_rvv10_gap_without_spin_orbit_coupling_eV": 3.37, "spin_orbit_coupling_included": false, "bare_ionisation_energy_eV": 4.51, "bare_electron_affinity_eV": 0.3}, "film": {"formula": "NdHg", "space_group": "Pm-3m", "lattice_lengths_A": [3.8, 3.8, 3.8], "face": "(100)", "cells_in_the_ending": 1, "outer_planes_before_relaxing": "Nd, Hg at 1.9 Å", "on_the_relaxed_bare_face": "each element's outermost atom lies at a depth of 0.0 Å for Hg and 0.0 Å for Nd", "note": "The lattice lengths are the unstrained crystal's, and the bare levels the strained film's.", "bare_work_function_eV": 2.97}, "fit": "6 cells of NdHg(100) on 5 of ScAlN₂(010), with [012] along [201], in 81.9 Å² and 208 atoms; the film is strained by −2.3% and −3.2% in the plane and +5.0% along its normal", "values": {"electron_barrier_eV": 1.16, "hole_barrier_eV": 3.05, "work_of_separation_J_per_m2": 2.19, "shortest_distance_across_A": 2.62, "interface_dipole_eV": 1.51}, "standard_errors": {}, "definitions": {"electron_barrier_eV": "The substrate's conduction edge less the Fermi level.", "hole_barrier_eV": "The Fermi level less the substrate's valence edge.", "work_of_separation_J_per_m2": "The energy to part the interface into two relaxed slabs, with the film still strained.", "shortest_distance_across_A": "The shortest distance between an atom of the substrate and one of the film.", "interface_dipole_eV": "How far joining raises the film's levels against the substrate's, from where a common vacuum level puts them."}, "search": ["the learned potential PET-MAD, with D3's dispersion, relaxed 32 placings of 2 pairs of endings, and has a work of separation of 2.22 J/m² for this one", "ScAlN₂ ends, before relaxing and in one cell of its face, in ScN, AlN at 1.0 Å, AlN at 2.8 Å", "NdHg ends, before relaxing and in one cell of its face, in Nd, Hg at 1.9 Å", "ScAlN₂'s indices are on its ordered cell's axes, and its (010) is the (10-10) face of its parent wurtzite", "the potential has no spin, and was given La in place of Nd"], "other_endings": ["in the same DFT with NdHg ending in Hg, Nd at 1.9 Å, which ranks 0.62 J/m² behind: electron barrier 2.16 eV, hole barrier 2.05 eV, dipole +1.67 eV and work of separation 1.62 J/m², with a bare work function of 4.14 eV for NdHg and Nd–N nearest across (its joined cell's furthest atom, of Nd, moved 1.98 Å; less sure, for a rearranged joined cell and the start of a reaction or of mixing)"], "bonding": "shortest distance across 2.62 Å (Nd–N, the film's atom first); contacts within 1.17 times their covalent radii and 0.7 Å of both atoms' shortest: Nd–N 12.2 per nm² at 2.62–2.85 Å, Nd–Al 6.1 per nm² at 3.03–3.20 Å, Hg–Sc 2.4 per nm² at 3.18–3.20 Å, Nd–Sc 1.2 per nm² at 3.68 Å", "structure": {"cell_A": [[-6.643, 4.934, 0.0], [-3.322, -9.868, 0.0], [0.0, 0.0, 51.2]], "symbols": "Sc N Al N N Al N Sc Sc N Al N N Al N Sc Sc N Al N N Al N Sc Sc N Al N N Al N Sc Sc N Al N N Al N Sc Sc N Al N N Al N Sc Sc N Al N N Al N Sc Sc N Al N N Al N Sc Sc N Al N N Al N Sc Sc N Al N N Al N Sc Sc N Al N N Al N Sc Sc N Al N N Al N Sc Sc N Al N N Al N Sc Sc N Al N N Al N Sc Sc N Al N N Al N Sc Sc N Al N N Al N Sc Sc N Al N N Al N Sc Sc N Al N N Al N Sc Sc N Al N N Al N Sc Sc N Al N N Al N Sc Hg Nd Hg Nd Hg Nd Hg Nd Hg Nd Hg Nd Hg Nd Hg Nd Hg Nd Hg Nd Hg Nd Hg Nd Hg Nd Hg Nd Hg Nd Hg Nd Hg Nd Hg Nd Hg Nd Hg Nd Hg Nd Hg Nd Hg Nd Hg Nd", "substrate_atoms": 160, "positions_from_the_learned_potential_A": [[-6.65, -4.96, 6.54], [-6.65, -2.07, 6.57], [-4.99, -2.5, 7.4], [-4.99, -4.42, 7.55], [-4.99, -1.96, 9.22], [-4.99, -0.09, 9.34], [-6.65, -4.63, 10.24], [-6.65, -2.46, 10.29], [-6.64, -4.93, 12.36], [-6.64, -2.16, 12.41], [-4.98, -2.56, 13.34], [-4.98, -4.44, 13.45], [-4.98, -1.97, 15.11], [-4.98, -0.09, 15.23], [-6.64, -4.63, 16.15], [-6.64, -2.46, 16.2], [-6.64, -4.93, 18.28], [-6.64, -2.16, 18.32], [-4.98, -2.56, 19.25], [-4.98, -4.44, 19.37], [-4.98, -1.97, 21.02], [-4.98, -0.09, 21.14], [-6.64, -4.63, 22.07], [-6.64, -2.46, 22.12], [-6.65, -4.93, 24.16], [-6.63, -2.15, 24.25], [-4.96, -2.54, 25.14], [-4.98, -4.42, 25.24], [-4.92, -1.97, 26.95], [-4.94, -0.08, 27.01], [-6.64, -4.63, 28.04], [-6.61, -2.45, 27.97], [-6.65, -0.03, 6.54], [-6.65, 2.86, 6.57], [-4.99, 2.43, 7.4], [-4.99, 0.51, 7.55], [-4.99, 2.97, 9.22], [-8.31, -5.02, 9.34], [-6.65, 0.31, 10.24], [-6.65, 2.47, 10.29], [-6.64, 0.0, 12.36], [-6.64, 2.77, 12.41], [-4.98, 2.38, 13.34], [-4.98, 0.5, 13.45], [-4.98, 2.96, 15.11], [-8.3, -5.03, 15.23], [-6.64, 0.31, 16.15], [-6.64, 2.47, 16.2], [-6.64, 0.0, 18.28], [-6.64, 2.77, 18.32], [-4.98, 2.38, 19.25], [-4.98, 0.5, 19.37], [-4.98, 2.96, 21.02], [-8.3, -5.03, 21.14], [-6.64, 0.31, 22.07], [-6.64, 2.47, 22.12], [-6.63, 0.01, 24.16], [-6.64, 2.78, 24.25], [-4.99, 2.39, 25.15], [-4.97, 0.51, 25.27], [-5.03, 2.98, 26.96], [-8.34, -5.0, 27.03], [-6.61, 0.27, 28.05], [-6.65, 2.47, 28.09], [-3.33, -4.96, 6.54], [-3.33, -2.07, 6.57], [-1.67, -2.5, 7.4], [-1.67, -4.42, 7.55], [-1.67, -1.96, 9.22], [-1.67, -0.09, 9.34], [-3.33, -4.63, 10.24], [-3.33, -2.46, 10.29], [-3.32, -4.93, 12.36], [-3.32, -2.16, 12.41], [-1.66, -2.56, 13.34], [-1.66, -4.44, 13.45], [-1.66, -1.97, 15.11], [-1.66, -0.09, 15.23], [-3.32, -4.63, 16.15], [-3.32, -2.46, 16.2], [-3.32, -4.93, 18.28], [-3.32, -2.16, 18.32], [-1.66, -2.56, 19.25], [-1.66, -4.44, 19.37], [-1.66, -1.97, 21.02], [-1.66, -0.09, 21.14], [-3.32, -4.63, 22.07], [-3.32, -2.46, 22.12], [-3.31, -4.93, 24.16], [-3.3, -2.15, 24.25], [-1.65, -2.54, 25.16], [-1.65, -4.42, 25.28], [-1.64, -1.96, 26.97], [-1.67, -0.07, 27.03], [-3.32, -4.72, 28.0], [-3.27, -2.55, 28.05], [-3.33, -0.03, 6.54], [-6.65, -7.01, 6.57], [-4.99, -7.44, 7.4], [-1.67, 0.51, 7.55], [-4.99, -6.9, 9.22], [-4.99, -5.02, 9.34], [-3.33, 0.31, 10.24], [-6.65, -7.4, 10.29], [-3.32, 0.0, 12.36], [-6.64, -7.09, 12.41], [-4.98, -7.49, 13.34], [-1.66, 0.5, 13.45], [-4.98, -6.9, 15.11], [-4.98, -5.03, 15.23], [-3.32, 0.31, 16.15], [-6.64, -7.4, 16.2], [-3.32, 0.0, 18.28], [-6.64, -7.09, 18.32], [-4.98, -7.49, 19.25], [-1.66, 0.5, 19.37], [-4.98, -6.9, 21.02], [-4.98, -5.03, 21.14], [-3.32, 0.31, 22.07], [-6.64, -7.4, 22.12], [-3.31, 0.0, 24.16], [-6.65, -7.09, 24.25], [-4.99, -7.5, 25.13], [-1.66, 0.5, 25.28], [-5.03, -6.9, 26.92], [-4.99, -5.02, 26.97], [-3.32, 0.37, 28.07], [-6.68, -7.31, 28.04], [-6.65, 4.9, 6.54], [-3.33, -7.01, 6.57], [-8.31, -2.5, 7.4], [-8.31, -4.42, 7.55], [-8.31, -1.96, 9.22], [-8.31, -0.09, 9.34], [-3.33, -9.56, 10.24], [-3.33, -7.4, 10.29], [-3.32, -9.86, 12.36], [-3.32, -7.09, 12.41], [-8.3, -2.56, 13.34], [-8.3, -4.44, 13.45], [-8.3, -1.97, 15.11], [-8.3, -0.09, 15.23], [-3.32, -9.56, 16.15], [-3.32, -7.4, 16.2], [-3.32, -9.86, 18.28], [-3.32, -7.09, 18.32], [-8.3, -2.56, 19.25], [-8.3, -4.44, 19.37], [-8.3, -1.97, 21.02], [-8.3, -0.09, 21.14], [-3.32, -9.56, 22.07], [-3.32, -7.4, 22.12], [-9.96, -4.93, 24.16], [-3.32, -7.09, 24.25], [-8.29, -2.56, 25.12], [-8.3, -4.43, 25.27], [-8.26, -1.97, 26.9], [-8.27, -0.09, 27.01], [-3.33, -9.5, 28.08], [-3.31, -7.32, 27.94], [-3.45, 0.07, 44.66], [-0.96, -0.75, 42.73], [-3.45, 0.08, 40.66], [-0.96, -0.75, 38.56], [-3.45, 0.08, 36.56], [-0.73, -0.76, 34.25], [-3.47, 0.1, 32.87], [-1.64, 0.3, 30.14], [-5.11, -4.86, 44.66], [-2.62, -5.69, 42.73], [-5.11, -4.86, 40.66], [-2.62, -5.68, 38.56], [-5.11, -4.86, 36.56], [-2.33, -5.71, 34.37], [-5.13, -4.9, 33.07], [-8.24, -0.26, 30.3], [-6.77, -1.57, 44.66], [-4.28, -2.4, 42.73], [-6.77, -1.57, 40.66], [-4.28, -2.39, 38.56], [-6.77, -1.57, 36.56], [-4.37, -2.33, 34.68], [-6.38, -2.22, 32.0], [-2.82, -2.78, 31.88], [-1.79, -3.22, 44.66], [-5.94, 0.89, 42.73], [-1.78, -3.21, 40.66], [-5.94, 0.9, 38.56], [-1.79, -3.21, 36.56], [-6.24, 0.99, 34.1], [-6.5, 2.7, 31.2], [-5.02, 0.04, 30.12], [-5.11, 3.36, 44.66], [-5.94, -7.33, 42.73], [-5.11, 3.37, 40.66], [-5.94, -7.32, 38.56], [-5.11, 3.37, 36.56], [-5.91, -7.41, 34.61], [-6.85, -7.14, 31.43], [-4.93, -4.97, 30.06], [-3.45, -8.15, 44.66], [-7.6, -4.04, 42.73], [-3.45, -8.14, 40.66], [-7.6, -4.04, 38.56], [-3.45, -8.15, 36.56], [-7.9, -4.06, 34.3], [-3.46, -7.47, 31.98], [-8.26, -4.5, 30.26]], "relaxed_positions_A": [[-6.65, -4.96, 6.54], [-6.65, -2.07, 6.57], [-4.99, -2.5, 7.4], [-4.99, -4.42, 7.55], [-4.99, -1.96, 9.22], [-4.99, -0.09, 9.34], [-6.65, -4.63, 10.24], [-6.65, -2.46, 10.29], [-6.64, -4.93, 12.36], [-6.64, -2.16, 12.41], [-4.98, -2.56, 13.34], [-4.98, -4.44, 13.45], [-4.98, -1.97, 15.11], [-4.98, -0.09, 15.23], [-6.64, -4.63, 16.15], [-6.64, -2.46, 16.2], [-6.64, -4.93, 18.28], [-6.64, -2.16, 18.32], [-4.98, -2.56, 19.25], [-4.98, -4.44, 19.37], [-4.98, -1.97, 21.02], [-4.98, -0.09, 21.14], [-6.64, -4.63, 22.07], [-6.64, -2.46, 22.12], [-6.63, -4.94, 24.18], [-6.62, -2.15, 24.23], [-4.95, -2.55, 25.16], [-4.96, -4.43, 25.25], [-4.92, -1.99, 26.94], [-4.93, -0.1, 27.03], [-6.62, -4.62, 28.01], [-6.61, -2.42, 28.04], [-6.65, -0.03, 6.54], [-6.65, 2.86, 6.57], [-4.99, 2.43, 7.4], [-4.99, 0.51, 7.55], [-4.99, 2.97, 9.22], [-8.31, -5.02, 9.34], [-6.65, 0.31, 10.24], [-6.65, 2.47, 10.29], [-6.64, 0.0, 12.36], [-6.64, 2.77, 12.41], [-4.98, 2.38, 13.34], [-4.98, 0.5, 13.45], [-4.98, 2.96, 15.11], [-8.3, -5.03, 15.23], [-6.64, 0.31, 16.15], [-6.64, 2.47, 16.2], [-6.64, 0.0, 18.28], [-6.64, 2.77, 18.32], [-4.98, 2.38, 19.25], [-4.98, 0.5, 19.37], [-4.98, 2.96, 21.02], [-8.3, -5.03, 21.14], [-6.64, 0.31, 22.07], [-6.64, 2.47, 22.12], [-6.62, 0.01, 24.18], [-6.62, 2.78, 24.23], [-4.97, 2.38, 25.18], [-4.96, 0.5, 25.27], [-4.99, 2.96, 26.96], [-8.3, -5.01, 27.05], [-6.6, 0.27, 28.05], [-6.64, 2.49, 28.11], [-3.33, -4.96, 6.54], [-3.33, -2.07, 6.57], [-1.67, -2.5, 7.4], [-1.67, -4.42, 7.55], [-1.67, -1.96, 9.22], [-1.67, -0.09, 9.34], [-3.33, -4.63, 10.24], [-3.33, -2.46, 10.29], [-3.32, -4.93, 12.36], [-3.32, -2.16, 12.41], [-1.66, -2.56, 13.34], [-1.66, -4.44, 13.45], [-1.66, -1.97, 15.11], [-1.66, -0.09, 15.23], [-3.32, -4.63, 16.15], [-3.32, -2.46, 16.2], [-3.32, -4.93, 18.28], [-3.32, -2.16, 18.32], [-1.66, -2.56, 19.25], [-1.66, -4.44, 19.37], [-1.66, -1.97, 21.02], [-1.66, -0.09, 21.14], [-3.32, -4.63, 22.07], [-3.32, -2.46, 22.12], [-3.29, -4.93, 24.18], [-3.29, -2.15, 24.23], [-1.63, -2.55, 25.17], [-1.63, -4.43, 25.27], [-1.62, -1.98, 26.95], [-1.64, -0.08, 27.06], [-3.3, -4.7, 27.99], [-3.26, -2.51, 28.07], [-3.33, -0.03, 6.54], [-6.65, -7.01, 6.57], [-4.99, -7.44, 7.4], [-1.67, 0.51, 7.55], [-4.99, -6.9, 9.22], [-4.99, -5.02, 9.34], [-3.33, 0.31, 10.24], [-6.65, -7.4, 10.29], [-3.32, 0.0, 12.36], [-6.64, -7.09, 12.41], [-4.98, -7.49, 13.34], [-1.66, 0.5, 13.45], [-4.98, -6.9, 15.11], [-4.98, -5.03, 15.23], [-3.32, 0.31, 16.15], [-6.64, -7.4, 16.2], [-3.32, 0.0, 18.28], [-6.64, -7.09, 18.32], [-4.98, -7.49, 19.25], [-1.66, 0.5, 19.37], [-4.98, -6.9, 21.02], [-4.98, -5.03, 21.14], [-3.32, 0.31, 22.07], [-6.64, -7.4, 22.12], [-3.3, 0.0, 24.18], [-6.63, -7.1, 24.24], [-4.97, -7.5, 25.16], [-1.64, 0.48, 25.28], [-4.98, -6.91, 26.93], [-4.97, -5.03, 26.99], [-3.3, 0.35, 28.03], [-6.63, -7.35, 28.05], [-6.65, 4.9, 6.54], [-3.33, -7.01, 6.57], [-8.31, -2.5, 7.4], [-8.31, -4.42, 7.55], [-8.31, -1.96, 9.22], [-8.31, -0.09, 9.34], [-3.33, -9.56, 10.24], [-3.33, -7.4, 10.29], [-3.32, -9.86, 12.36], [-3.32, -7.09, 12.41], [-8.3, -2.56, 13.34], [-8.3, -4.44, 13.45], [-8.3, -1.97, 15.11], [-8.3, -0.09, 15.23], [-3.32, -9.56, 16.15], [-3.32, -7.4, 16.2], [-3.32, -9.86, 18.28], [-3.32, -7.09, 18.32], [-8.3, -2.56, 19.25], [-8.3, -4.44, 19.37], [-8.3, -1.97, 21.02], [-8.3, -0.09, 21.14], [-3.32, -9.56, 22.07], [-3.32, -7.4, 22.12], [-9.95, -4.94, 24.18], [-3.3, -7.09, 24.23], [-8.28, -2.57, 25.14], [-8.29, -4.45, 25.27], [-8.26, -1.99, 26.9], [-8.26, -0.11, 27.03], [-3.31, -9.53, 28.06], [-3.28, -7.33, 28.03], [-3.68, 0.16, 44.29], [-1.19, -0.67, 42.37], [-3.68, 0.17, 40.3], [-1.19, -0.66, 38.19], [-3.68, 0.16, 36.19], [-0.95, -0.67, 34.16], [-3.56, 0.13, 32.81], [-1.56, 0.21, 30.19], [-5.34, -4.78, 44.29], [-2.85, -5.6, 42.37], [-5.34, -4.77, 40.3], [-2.85, -5.59, 38.19], [-5.34, -4.77, 36.19], [-2.71, -5.65, 34.23], [-5.34, -4.79, 32.9], [-8.2, -0.11, 30.22], [-7.0, -1.49, 44.29], [-4.51, -2.31, 42.37], [-7.0, -1.48, 40.3], [-4.51, -2.3, 38.19], [-7.0, -1.48, 36.19], [-4.61, -2.25, 34.48], [-6.39, -2.26, 31.66], [-2.86, -2.69, 31.73], [-2.02, -3.13, 44.29], [-6.17, 0.98, 42.37], [-2.01, -3.12, 40.3], [-6.17, 0.99, 38.19], [-2.02, -3.13, 36.19], [-6.31, 0.96, 34.0], [-6.49, 2.7, 31.28], [-4.92, 0.09, 30.11], [-5.34, 3.45, 44.29], [-6.17, -7.24, 42.37], [-5.34, 3.45, 40.3], [-6.17, -7.24, 38.19], [-5.34, 3.45, 36.19], [-6.19, -7.26, 34.42], [-6.78, -7.15, 31.25], [-4.96, -4.87, 30.02], [-3.68, -8.07, 44.29], [-7.83, -3.96, 42.37], [-3.68, -8.06, 40.3], [-7.83, -3.95, 38.19], [-3.68, -8.06, 36.19], [-8.03, -3.89, 34.08], [-3.38, -7.3, 31.63], [-8.24, -4.54, 30.22]], "largest_force_eV_per_A": 0.074}, "notes_on_the_results": {"warnings": ["The slab of ScAlN₂ carries a field, by which its levels are put 0.23 eV lower at the interface than in its middle. The values are less sure for that.", "The joined cell has rearranged, moving an atom of Nd in NdHg by 2.7 Å, and another search could end elsewhere.", "Alone, the slab of NdHg has rearranged, moving an atom of Hg by 3.4 Å. Its bare levels are that slab's, and the work is measured against it."]}, "run_times": ["structure search with the learned potential PET-MAD and D3 (208 atoms): 758 s on 16 vCPUs (AMD EPYC).", "r²SCAN+rVV10 potentials and edges of a bulk crystal in our DFT code (8 atoms): 4 s on 16 vCPUs (AMD EPYC).", "HSE06 band edges of a bulk crystal in our DFT code (8 atoms): 5 s on 16 vCPUs (AMD EPYC).", "r²SCAN+rVV10 relaxation of a slab in our DFT code, 4 runs (48 to 208 atoms): 90 to 1,782 s each on 16 vCPUs (AMD EPYC, Intel Xeon).", "r²SCAN+rVV10 single point of a slab in our DFT code (208 atoms): 334 s on 60 vCPUs (AMD EPYC).", "r²SCAN+rVV10 single point of a slab in our DFT code, 3 runs (48 to 160 atoms): 95 to 124 s each on 16 vCPUs (AMD EPYC).", "r²SCAN+rVV10 relaxation of a slab in our DFT code, 2 runs (208 atoms): 4,462 to 7,670 s each on 16 vCPUs (AMD EPYC).", "r²SCAN+rVV10 single point of a slab in our DFT code (208 atoms): 2,464 s on 60 vCPUs (Intel Xeon)."]}